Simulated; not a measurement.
{"formula": "BaIrP", "space_group": "Cmce", "property": "orbital make-up of the electronic states", "method": {"name": "r²SCAN, with Löwdin's projections of the states", "program": "our DFT code", "known_error": "In our tests on 61 crystals, our DFT code and VASP agreed within 0.05 eV on a centre and 1 point on a share nine times in ten, but another choice of orbitals often changes a share by 10 to 60% of itself, and typically moves a centre by 0.1 eV, or by 0.3 for an early metal's d and 0.7 for a metal's p."}, "notes": ["Our DFT code projects the states on free atoms' orbitals, made orthogonal by Löwdin's method, and our own script averages over energy, so counts and shares are approximate.", "A shell's centre is the mean energy of the middle 80% of its filled states, over all its element's atoms, and its marks are the means around their 10% and 90% points. Its count includes its share of the bonds, so a formally empty shell has one too.", "Energies are from the Fermi level, and states are counted down to −12 eV, or −17 for Ba 5p and P 3p. A shell may have gaps between its marks, so its centre is a mean and needn't be a level. Weight in a distant band can pull a mark far out, and the centre too.", "Densities of states are of both spins, and are converged to about 5%, except beside narrow peaks and in dips. Those at the Fermi level are averaged over about 0.1 eV, so beside a steep edge they take in its tail.", "The rest of the states lies in shells that aren't named, such as most elements' outer s, or in no orbital, as between the atoms. Most metals' empty p shells aren't projected on, so their neighbours' counts and shares take in part of that weight.", "The empty d shell of Ba is projected on for the shares, and not for the counts.", "The d shell of Ba is wide enough to take in part of the neighbours' states, so its weight at the Fermi level can be too high.", "These states are calculated without spin–orbit coupling, which would split Ba 5p and Ir 5d."], "structure": {"cell": {"a": 10.009, "b": 7.709, "c": 7.709}, "sites": [["Ba", "8d", 0.1815, 0, 0], ["Ir", "8f", 0, 0.1238, 0.3764], ["P", "8f", 0, 0.171, 0.6715]], "relaxed_in": "r²SCAN", "starting_structure": "a guess, made by putting other elements into another crystal's structure, and relaxing or resizing it with learned potentials"}, "values": {"filled_shells": {"Ba 5p": {"electrons_per_atom": 6.0, "centre_eV": -13.91, "lower_mark_eV": -14.4, "upper_mark_eV": -13.2}, "Ir 5d": {"electrons_per_atom": 8.2, "centre_eV": -3.27, "lower_mark_eV": -6.0, "upper_mark_eV": -1.6}, "P 3p": {"electrons_per_atom": 3.9, "centre_eV": -4.22, "lower_mark_eV": -6.7, "upper_mark_eV": -1.1}}, "states_at_the_fermi_level_per_eV_per_atom": 0.34, "mean_states_per_eV_per_atom_in_ranges_from_the_fermi_level": {"−1.5 to 0 eV": 0.4, "−0.3 to 0 eV": 0.39, "0 to 0.3 eV": 0.46, "0 to 1.5 eV": 0.42}, "shares_at_the_fermi_level_percent": {"Ir 5d": 36, "Ba 5d": 30, "P 3p": 25, "the rest": 9}, "states_at_the_fermi_level_per_eV_per_atom_of_its_element": {"Ba 5d": 0.31, "Ir 5d": 0.37, "P 3p": 0.26}}, "ground_state": {"method": "r²SCAN", "program": "our DFT code", "energy_above_hull_meV_per_atom": 0, "magnetic_order": "none"}, "notes_on_the_results": {"notes": ["Within 1.5 eV of the Fermi level the density of states, per eV and atom and averaged over about 0.1 eV, is highest (0.73) at +0.40 eV. It stays above half of that from +0.12 to +0.58 eV. Within 1.5 eV of the Fermi level it is lowest (0.059) at +0.75 eV."]}, "run_times": {"this_property": ["Our DFT code, r²SCAN single point with density of states, 2 runs (12 atoms, 180 k-points, 1,089-point k-mesh for the density of states): 32 to 36 s each on 16 vCPUs (AMD EPYC).", "Of these, the runs added for the analysis of the shells (methods run: r²SCAN) used 8.5 vCPU-minutes.", "Of these, the runs added for the analysis of the Fermi level (methods run: r²SCAN) used 9.6 vCPU-minutes.", "A calculation may also rest on runs that weren't added for it."]}}